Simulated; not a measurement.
{"material": "amorphous Si₅₅Ta₄₅ oxide", "family": "silicate, aluminate and oxynitride glasses", "design": {"Al": 0, "Mg": 0, "Sr": 0, "La": 0, "Y": 0, "Sc": 0, "Ta": 45, "Ti": 0, "nitrogen": 0}, "nominal_atomic_percent": {"Si": 17.05, "Ta": 13.95, "O": 68.99}, "method": "One small cell of this glass, which a learned potential quenched from the melt. r²SCAN in the DFT code relaxed the atoms without spin, in a cell whose volume the potential had set, and HSE06 was run on the result. A gap lies between a cell's highest filled and lowest empty levels at Γ, so tail and defect states count. The formation energy is from the elements' crystals and O₂ and N₂ molecules, with no correction. The quench is many orders of magnitude faster than any real melt's, and the glass has no hydrogen or pores, so a deposited film may be denser or lighter. This composition may crystallise or unmix when it is really melted.", "check_against_measurements": "None of these values has been checked against measurements.", "atoms_in_the_cell": {"O": 58, "Si": 14, "Ta": 12}, "shows_crystalline_order": false, "formation_energy_ev_per_atom": -2.933, "r2scan_gap_ev": 4.03, "hse06_gap_ev": 5.147, "relaxation": {"converged": true, "steps": 8, "energy_change_ev": -0.251, "largest_force_left_ev_per_angstrom": 0.051}, "structure_from_the_learned_potential": {"cubic_cell_side_angstrom": 11.003, "positions_angstrom": {"O": [[2.784, 9.054, 10.853], [9.395, 9.084, 4.292], [6.573, 8.204, 4.122], [9.714, 9.841, 9.043], [1.289, 6.886, 10.769], [1.011, 8.574, 8.773], [2.661, 5.425, 5.747], [0.504, 2.711, 3.068], [6.653, 3.534, 0.993], [3.549, 10.336, 2.163], [4.638, 6.28, 4.1], [10.826, 9.636, 6.638], [2.14, 10.471, 4.926], [9.031, 2.13, 2.014], [6.359, 9.444, 10.903], [3.075, 1.865, 3.627], [2.183, 0.298, 9.562], [8.835, 9.652, 0.559], [8.938, 6.689, 5.114], [9.224, 4.997, 7.133], [10.845, 1.161, 5.512], [0.338, 9.513, 0.107], [2.73, 4.534, 3.351], [2.092, 1.387, 1.107], [6.331, 10.893, 8.624], [7.166, 0.918, 10.874], [5.035, 0.03, 4.932], [7.103, 10.144, 2.423], [0.746, 3.537, 6.252], [4.034, 3.269, 1.427], [8.382, 0.637, 4.238], [7.087, 10.154, 6.111], [10.869, 0.072, 3.27], [9.713, 7.536, 7.891], [7.165, 7.641, 1.605], [5.314, 5.677, 1.576], [7.34, 5.296, 3.677], [6.822, 4.518, 6.223], [3.598, 2.392, 8.935], [4.954, 4.341, 10.24], [10.277, 1.931, 7.961], [2.614, 4.854, 9.236], [8.964, 3.066, 10.035], [4.652, 0.392, 10.696], [10.375, 5.489, 9.486], [4.704, 4.31, 7.662], [10.038, 6.726, 2.239], [1.41, 4.35, 0.987], [4.599, 3.799, 5.075], [10.102, 0.873, 10.528], [0.837, 8.352, 4.181], [1.766, 1.415, 7.241], [5.934, 2.128, 6.673], [9.211, 3.31, 4.693], [0.663, 5.946, 7.269], [3.961, 0.162, 7.514], [0.243, 5.588, 4.678], [0.573, 3.116, 9.873]], "Si": [[1.365, 8.445, 10.369], [5.475, 3.685, 6.409], [10.583, 8.893, 8.053], [9.973, 10.228, 10.593], [10.303, 2.213, 9.56], [3.678, 5.044, 4.531], [2.871, 1.069, 8.339], [7.387, 9.17, 1.14], [6.104, 10.87, 10.211], [5.16, 4.242, 0.847], [0.383, 2.051, 6.763], [3.959, 3.964, 9.035], [10.182, 5.988, 7.952], [1.104, 5.095, 5.963]], "Ta": [[0.258, 10.059, 4.816], [2.96, 10.928, 0.311], [2.211, 3.071, 2.229], [10.371, 7.136, 3.907], [3.51, 0.128, 3.861], [9.957, 1.771, 3.715], [6.246, 6.618, 3.03], [7.664, 9.863, 4.279], [1.057, 5.008, 10.294], [5.729, 0.286, 6.83], [8.424, 4.873, 5.362], [8.025, 2.407, 0.512]]}}, "structure_relaxed_by_dft": {"cubic_cell_side_angstrom": 11.003, "positions_angstrom": {"O": [[2.754, 9.067, 10.914], [9.382, 9.073, 4.338], [6.635, 8.143, 4.122], [9.692, 9.816, 9.055], [1.303, 6.874, 10.766], [0.994, 8.577, 8.811], [2.693, 5.395, 5.735], [0.492, 2.662, 3.084], [6.61, 3.456, 1.018], [3.599, 10.399, 2.196], [4.633, 6.258, 4.069], [10.845, 9.624, 6.654], [2.128, 10.547, 4.949], [9.025, 2.132, 2.008], [6.342, 9.442, 10.92], [3.117, 1.876, 3.569], [2.246, 0.289, 9.569], [8.822, 9.657, 0.576], [8.9, 6.664, 5.077], [9.28, 4.984, 7.085], [10.823, 1.191, 5.519], [0.32, 9.512, 0.128], [2.734, 4.488, 3.336], [2.055, 1.371, 1.112], [6.279, 10.95, 8.642], [7.197, 0.886, 10.874], [5.076, 0.09, 4.924], [7.107, 10.106, 2.452], [0.737, 3.557, 6.262], [3.925, 3.313, 1.276], [8.397, 0.605, 4.221], [7.069, 10.154, 6.136], [10.822, 0.071, 3.289], [9.733, 7.519, 7.863], [7.169, 7.623, 1.6], [5.33, 5.631, 1.539], [7.326, 5.274, 3.647], [6.799, 4.594, 6.251], [3.653, 2.364, 8.896], [5.062, 4.306, 10.174], [10.271, 1.946, 7.974], [2.648, 4.799, 9.316], [8.964, 3.067, 10.056], [4.672, 0.432, 10.755], [10.412, 5.478, 9.46], [4.658, 4.337, 7.623], [10.042, 6.808, 2.3], [1.268, 4.37, 1.04], [4.626, 3.788, 5.046], [10.088, 0.87, 10.531], [0.84, 8.446, 4.137], [1.752, 1.433, 7.255], [5.962, 2.157, 6.686], [9.183, 3.331, 4.669], [0.703, 5.956, 7.255], [3.939, 0.146, 7.447], [0.295, 5.601, 4.645], [0.591, 3.101, 9.88]], "Si": [[1.348, 8.444, 10.402], [5.478, 3.706, 6.402], [10.579, 8.889, 8.063], [9.96, 10.221, 10.599], [10.31, 2.215, 9.573], [3.688, 5.023, 4.508], [2.882, 1.057, 8.316], [7.38, 9.154, 1.154], [6.101, 10.87, 10.236], [5.146, 4.224, 0.796], [0.367, 2.074, 6.769], [3.994, 3.937, 9.027], [10.224, 5.98, 7.934], [1.124, 5.101, 5.945]], "Ta": [[0.271, 10.089, 4.827], [2.973, 10.932, 0.34], [2.153, 3.075, 2.194], [10.388, 7.167, 3.953], [3.521, 0.162, 3.885], [9.904, 1.759, 3.727], [6.236, 6.588, 3.007], [7.644, 9.809, 4.303], [1.07, 4.999, 10.313], [5.728, 0.31, 6.826], [8.409, 4.884, 5.365], [8.014, 2.397, 0.514]]}}, "run_times": ["a learned potential's quench at 7 K/ps in LAMMPS, 4 melts to a run, 4 runs (400 to 403 atoms): 2,784 to 4,342 s each on 4 vCPUs (AMD EPYC).", "a learned potential's quench of 6 small cells in LAMMPS (84 atoms): 162 s on 4 vCPUs (AMD EPYC).", "r²SCAN relaxation, 6 runs (77 to 84 atoms): 29 to 76 s each on 16 vCPUs (AMD EPYC, Intel Xeon).", "r²SCAN single point, 6 runs (77 to 84 atoms): 5 to 13 s each on 16 vCPUs (AMD EPYC).", "HSE06 single point, 6 runs (77 to 84 atoms): 12 to 18 s each on 16 vCPUs (AMD EPYC)."]}